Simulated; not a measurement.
{"property": "local vibrational modes of a defect", "host": "β-Si₃N₄", "formula": "Si3N4", "defect": "Mg on a site of Si paired with P on a site of Si", "symbol": "Mg_Si–P_Si", "charge": "0", "space_group_of_the_host": "P6_3/m", "series": ["Local modes of P on a site of Si paired with another defect, in β-Si₃N₄", "Local modes of Mg_Si–P_Si in β-Si₃N₄, by charge", "Local modes of Mg_Si–P_Si(0) across hosts"], "method": "Every value is calculated by DFT, and not measured, in the plane-wave PAW program VASP 6.6.1, and is in the meta-GGA r²SCAN unless it's under another method's name. The cell has 84 sites, on the lattice of r²SCAN in our DFT code, with one mean-value k-point, a cutoff of 500 eV and the PAW files Mg, N_GW_new, P_GW and Si. Each run began with a rough one in PBEsol. The form and spin that it starts from were the lowest at this charge in HSE06, in a search of many sites, shapes and spins in our DFT code, on an earlier build, in which this charge is stable for some Fermi levels. That leaves out states whose carrier spreads into the host's bands. Such a search misses a lower form in about 4% of cases. r²SCAN relaxed that start, and moved the light atom (P#1) by ±0.02 Å along three axes. The other force constants began as the perfect supercell's in r²SCAN, with guessed springs for new bonds. Those that a local mode needs were then calculated, by further moves along it, until at least 95% of it lay along calculated moves. That analysis is by our own code. To compare methods, the screened hybrid HSE06 and the GGAs PBEsol and RPBE were each set to relax the defect in that cell, and to move it there along the highest of those modes, up to three (only the highest of a degenerate set), allowing for a small change in their shape. All keep that one lattice. Each method's own would change its values. There is no dispersion term, spin–orbit coupling, temperature or zero-point expansion of the lattice.", "lab_check": "For modes of heavier atoms, r²SCAN passed a check against 45 measured lines in semiconductors, with none in an oxide. It found no mode for one. Its harmonic values of the rest were 2.0% off on average and 9% at worst, and its changes between defects in one host were 8% off, with the right sign in 269 of the 270 that were over 3%. HSE06 was about 2% off, and PBEsol and RPBE 3 to 4% too low. Over both H and heavier atoms, 45 isotope shifts were 4.6% off. Most of the measured lines were read in abstracts, reviews and tables, and no mode in a gap of the host's bands was among them.", "known_error": "In 95 defects in oxides, nitrides and other crystals with wide gaps, a cell of about twice this size changed local modes by 0.5% on average and 2.6% at most, but for one that relaxed otherwise. A 2×2×2 k-mesh changed those of about 120 defects by 0.2% on average and 3% at most. Harder PAW files at 950 eV changed 115 defects' modes by 0.5% on average and 7% at most. Moving every atom changed three defects' by at most 0.2%. A mode near a band's edge can count as local in one cell and not in another, and one can be missed if it's weakly localised, above all in a gap, or if it lies mostly on a displaced neighbour. Under 1,000 cm⁻¹ HSE06's values, which come from its forces, are now and then rough. ", "definitions": "A local mode here lies outside the perfect crystal's phonon bands (over 1% above their top, or in a gap and 2.5% clear of them), and has at least 30% of its kinetic energy on the light atoms and their neighbours. The defect's other atoms may have modes of their own, which are given apart, and only where they were calculated and lie over 2% above the bands. The point group is that of the atoms within about 3 Å of the defect, to 0.05 Å. Modes that it makes degenerate are given as one, at their mean, since the cell's shape and its k-points can split them, and can lower the point group too. Wavenumbers are harmonic unless they're called anharmonic, and are for each element's commonest isotope. Whether a mode shows in infrared absorption or Raman scattering isn't calculated. A light atom's force constants and own wavenumbers are with every other atom held, along its three principal axes, and aren't lines of a spectrum. Its quartiles are those of the wavenumbers among which its kinetic energy along that axis is shared once all atoms move. Inside the host's bands these are rough, since they rest mostly on the perfect crystal's force constants, and are no sharp lines. A small v is a vacancy.", "structure_in_r²SCAN": {"shape": "One P lies on a 4-fold site of Si, with 4 N at 1.57 to 1.68 Å. One Mg lies on a 4-fold site of Si, with 4 N at 1.92 to 1.99 Å. Those two atoms are 2.93 Å apart.", "point_group": "C1", "atoms_Å": {"P#1": "0.000 0.000 0.000", "N#2": "0.024 0.995 1.209", "N#3": "-0.035 0.853 -1.432", "N#4": "-1.309 -1.047 0.018", "N#5": "1.342 -1.016 0.061", "Mg#6": "0.019 0.053 2.929", "N#7": "1.572 -1.195 2.972"}, "largest_force_left_eV/Å": 0.005}, "electrons_in_r²SCAN": {"net_spin_μB": 1, "moments_in_the_atoms'_spheres_μB": {"N#7": 0.49}, "least_gap_within_one_spin_at_the_k_point_eV": 0.57, "energies_of_other_net_spins_above_it_unrelaxed_eV": {"3 μB": 5.39}}, "top_of_the_host's_phonon_bands_in_r²SCAN": "1121 cm⁻¹, from the force constants of a perfect cell of 168 sites. Those lack the long-range field of the longest longitudinal optical waves, which may lie higher, or in a gap. Without that field a gap among the optical bands can also close, and a mode in it then isn't listed.", "local_modes": [{"r²SCAN_wavenumber_cm⁻¹": 1214, "degeneracy": 1, "lies": "8% above the host's phonon bands", "motion": "It mainly stretches N#2–P#1.", "shares_of_its_kinetic_energy": {"N#2": 0.7, "P#1": 0.15}, "moves_for_a_longest_of_1": {"P#1": "-0.02 -0.21 -0.23", "N#2": "-0.03 0.81 0.59", "N#5": "0.06 -0.04 -0.01"}, "changes_of_bonds_with_those_moves": {"P#1–N#2": 1.28, "P#1–N#4": -0.12}, "isotopes_in_r²SCAN": [{"change": "¹⁵N in place of ¹⁴N at N#2", "wavenumber_cm⁻¹": 1187, "shift_cm⁻¹": -27.9}], "by_method_cm⁻¹": {"r²SCAN": 1214, "HSE06": 1222, "PBEsol": 1197, "RPBE": 1203}, "methods'_range_as_%_of_their_mean": 2.1}], "light_atoms_in_r²SCAN": [{"atom": "P#1", "neighbours_Å": {"N#2": 1.566, "N#3": 1.667, "N#4": 1.677, "N#5": 1.684}, "principal_axes": [{"axis": "0.06 0.63 0.77", "force_constant_eV/Å²": 61.9, "own_wavenumber_cm⁻¹": 737, "quartiles_cm⁻¹": [360, 630, 930]}, {"axis": "0.11 0.76 -0.64", "force_constant_eV/Å²": 42.8, "own_wavenumber_cm⁻¹": 613, "quartiles_cm⁻¹": [360, 550, 700]}, {"axis": "0.99 -0.12 0.02", "force_constant_eV/Å²": 36.1, "own_wavenumber_cm⁻¹": 563, "quartiles_cm⁻¹": [320, 550, 670]}]}], "bonds_by_method_Å": {"P#1–N#2": {"r²SCAN": 1.566, "HSE06": 1.566, "PBEsol": 1.571, "RPBE": 1.573}}, "host_crystal": {"primitive_cell_Å": ["0.0000 0.0000 -2.9061", "3.8027 -6.5865 0.0000", "-7.6055 0.0000 0.0000"], "supercell_matrices": {"84 sites": [[2, 1, 0], [2, -1, -1], [-2, 0, -1]]}}, "run_times": ["r²SCAN relaxation, force constants and local modes, in VASP, in the small cell (84 atoms): 1,650 s on 16 vCPUs (AMD EPYC).", "HSE06 relaxation and displacements, in VASP, in the small cell (84 atoms): 1,110 s on 32 vCPUs (Intel Xeon).", "PBEsol relaxation and displacements, in VASP, in the small cell (84 atoms): 693 s on 16 vCPUs (Intel Xeon).", "RPBE relaxation and displacements, in VASP, in the small cell (84 atoms): 662 s on 16 vCPUs (AMD EPYC).", "r²SCAN single point at another spin, in VASP, in the small cell (84 atoms): 178 s on 16 vCPUs (AMD EPYC)."]}